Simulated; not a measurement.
{"material": "R-3m CdCN₂(01-12) on Pnma YAlO₃(001)", "family": "junctions of semiconductors and insulators", "design": {"substrate": "YAlO3", "film": "CdCN2", "fit": 1}, "method": "One abrupt interface between two stoichiometric slabs in vacuum, at 0 K, with the film strained to the substrate. Indices are on the axes of each space group's standard setting. Each crystal was relaxed beforehand in r²SCAN+rVV10 in VASP. The learned potential PET-MAD ranked its faces and endings, and with D3 chose the arrangement, and but for magnetic metals and some other magnets set the film's thinning and inner displacements and each slab's far face, which DFT holds as they are. r²SCAN+rVV10 in our DFT code (PAW, 480 eV, dipole correction) relaxed up to 6 Å on each side of the interface, and the same atoms of each slab alone, for up to three pairs of endings. The values are those of the pair with the highest work of separation less the cost of its two cuts, which is the potential's less what the bare slabs gain in DFT. Band edges are those of the unstrained bulk crystals in HSE06, plus any spin–orbit shift from r²SCAN in VASP, lined up by the atoms' potentials in each slab's middle, and followed to the interface along any field there.", "check_against_measurements": {"summary": "The valence offsets were compared with published measurements on 103 pairs, whatever face was measured, and the conduction offsets on 40, many of them derived from measured gaps. They were 0.91 and 0.93 eV off (root mean square). Half of the valence offsets were within 0.38 eV, but 19 missed by over 1 eV, and the worst by 3.9 eV. Sorted afterwards, those with a face that is said to be made neutral by a partly filled plane, or with a warning of a field, did no better than predicting no change, and those with a gap of over 6 eV were about 1.2 eV off. The work and the dipole are unchecked. About a fifth of the library was added after this comparison: most of its magnets, ordered alloys and semimetals, every crystal of over 24 atoms, and those with Pr, Nd or a noble gas.", "properties": {"valence offset": {"bar": "missed, with a mean error in a change of 0.92 eV, against a bar of 0.35 and 1.76 for predicting no change", "least_change_taken_as_resolved": "0.95 eV"}, "conduction offset": {"bar": "missed, with a mean error in a change of 0.70 eV, against a bar of 0.35 and 1.42 for predicting no change", "least_change_taken_as_resolved": "0.95 eV"}}}, "known_limit": "Our DFT code often warns that a k-mesh, which is shifted off Γ, lacks the crystal's symmetry. For 107 bulk crystals with that warning, the HSE06 gaps were within 0.1 eV of VASP's. Its effect on the slabs is untested.", "warnings": ["Nothing tests how far the two crystals would react in time, or whether this interface could be grown. Other faces, endings or oxygen contents can give very different values."], "substrate": {"formula": "YAlO3", "space_group": "Pnma", "lattice_lengths_A": [5.308, 7.359, 5.168], "face": "(001)", "cells_in_the_ending": 1, "outer_planes_before_relaxing": "O₂, O at 0.6 Å, Y₂Al₂ at 1.1 Å, O at 1.5 Å", "on_the_relaxed_bare_face": "each element's outermost atom lies at a depth of 0.0 Å for O, 0.8 Å for Y and 1.0 Å for Al", "hse06_gap_eV": 7.36, "r2scan_rvv10_gap_without_spin_orbit_coupling_eV": 6.24, "spin_orbit_coupling_included": true, "bare_ionisation_energy_eV": 7.68, "bare_electron_affinity_eV": 0.32}, "film": {"formula": "CdCN2", "space_group": "R-3m", "lattice_lengths_A": [3.533, 3.533, 14.586], "face": "(01-12)", "cells_in_the_ending": 1, "outer_planes_before_relaxing": "N, CdC at 0.5 Å, N at 1.0 Å, N at 2.8 Å", "on_the_relaxed_bare_face": "each element's outermost atom lies at a depth of 0.0 Å for N, 0.3 Å for C and 0.4 Å for Cd", "note": "The lattice lengths are the unstrained crystal's, and the bare levels the strained film's.", "hse06_gap_eV": 3.6, "r2scan_rvv10_gap_without_spin_orbit_coupling_eV": 2.73, "spin_orbit_coupling_included": true, "bare_ionisation_energy_eV": 5.58, "bare_electron_affinity_eV": 1.98}, "fit": "2 cells of CdCN₂(01-12) on 1 of YAlO₃(001), with [01-1-1] along [100], in 39.1 Å² and 126 atoms; the film is strained by +4.2% and +0.7% in the plane and −1.7% along its normal", "values": {"valence_offset_eV": 1.51, "conduction_offset_eV": -2.25, "work_of_separation_J_per_m2": 1.56, "shortest_distance_across_A": 2.19, "interface_dipole_eV": -0.59, "alignment": "straddling (type I), with the lower conduction edge in CdCN₂ and the higher valence edge in CdCN₂"}, "standard_errors": {}, "definitions": {"valence_offset_eV": "The film's valence edge less the substrate's.", "conduction_offset_eV": "The film's conduction edge less the substrate's.", "work_of_separation_J_per_m2": "The energy to part the interface into two relaxed slabs, with the film still strained.", "shortest_distance_across_A": "The shortest distance between an atom of the substrate and one of the film.", "interface_dipole_eV": "How far joining raises the film's levels against the substrate's, from where a common vacuum level puts them."}, "search": ["the learned potential PET-MAD, with D3's dispersion, relaxed 48 placings of 2 pairs of endings, and has a work of separation of 1.55 J/m² for this one", "YAlO₃ ends, before relaxing and in one cell of its face, in O₂, O at 0.6 Å, Y₂Al₂ at 1.1 Å, O at 1.5 Å", "CdCN₂ ends, before relaxing and in one cell of its face, in N, CdC at 0.5 Å, N at 1.0 Å, N at 2.8 Å"], "other_endings": ["in the same DFT with YAlO₃ ending in O, O at 0.5 Å, O at 1.1 Å, Y₂Al₂ at 1.5 Å (the cut goes through a plane of O₂, and leaves it partly filled, with O), which ranks 0.14 J/m² behind: valence offset +1.52 eV, conduction offset −2.24 eV, dipole −0.59 eV and work of separation 1.56 J/m², with a bare ionisation energy of 7.69 eV for YAlO₃ and Cd–O nearest across (its joined cell's furthest atom, of O, moved 2.73 Å; less sure, for a rearranged joined cell and a rearranged bare slab)"], "bonding": "shortest distance across 2.19 Å (Cd–O, the film's atom first); contacts within 1.17 times their covalent radii and 0.7 Å of both atoms' shortest: Cd–O 5.1 per nm² at 2.19 Å, N–Y 5.1 per nm² at 2.41–2.47 Å", "structure": {"cell_A": [[5.308, 0.0, 0.0], [0.0, 7.359, 0.0], [0.0, 0.0, 50.4]], "symbols": "O O O Y Al Al Y O O O O O O Y Al Al Y O O O O O O Y Al Al Y O O O O O O Y Al Al Y O O O O O O Y Al Al Y O O O O O O Y Al Al Y O O O O O O Y Al Al Y O O O N Cd C N N Cd C N N Cd C N N Cd C N N Cd C N N Cd C N N Cd C N N Cd C N N Cd C N N Cd C N N Cd C N N Cd C N N Cd C N N Cd C N", "substrate_atoms": 70, "positions_from_the_learned_potential_A": [[1.72, 3.55, 7.05], [1.72, 0.13, 7.06], [0.02, 5.52, 7.6], [2.77, 1.84, 7.89], [0.16, 7.31, 8.02], [0.16, 3.72, 8.02], [2.43, 5.52, 7.86], [5.1, 1.84, 8.09], [3.79, 3.95, 8.98], [3.79, 7.08, 8.98], [1.08, 3.96, 9.57], [1.08, 7.08, 9.57], [2.51, 1.84, 10.1], [5.02, 5.52, 10.45], [2.66, 0.0, 10.54], [2.66, 3.68, 10.54], [0.25, 1.84, 10.59], [2.79, 5.52, 10.96], [4.21, 3.34, 11.61], [4.21, 0.34, 11.61], [1.57, 3.35, 12.08], [1.57, 0.33, 12.08], [0.11, 5.52, 12.69], [2.93, 1.84, 13.06], [0.0, 0.0, 13.12], [0.0, 3.68, 13.12], [2.38, 5.52, 13.18], [5.2, 1.84, 13.55], [3.75, 4.0, 14.19], [3.75, 7.04, 14.19], [1.1, 4.0, 14.64], [1.1, 7.04, 14.64], [2.54, 1.84, 15.28], [5.03, 5.52, 15.65], [2.65, 0.0, 15.71], [2.65, 3.68, 15.71], [0.28, 1.84, 15.77], [2.77, 5.52, 16.14], [4.21, 3.36, 16.77], [4.21, 0.32, 16.77], [1.56, 3.36, 17.22], [1.56, 0.32, 17.22], [0.11, 5.52, 17.86], [2.93, 1.84, 18.23], [0.0, 0.0, 18.29], [0.0, 3.68, 18.29], [2.38, 5.52, 18.35], [5.2, 1.84, 18.72], [3.73, 4.0, 19.31], [3.73, 7.04, 19.31], [1.1, 3.99, 19.82], [1.1, 7.04, 19.82], [2.53, 1.84, 20.46], [5.03, 5.52, 20.79], [2.66, 7.36, 20.88], [2.66, 3.68, 20.88], [0.3, 1.84, 20.96], [2.77, 5.52, 21.29], [4.28, 3.46, 21.78], [4.28, 0.22, 21.78], [1.61, 3.4, 22.51], [1.61, 0.28, 22.51], [0.21, 5.52, 23.14], [2.85, 1.84, 23.72], [5.21, 0.03, 23.31], [5.21, 3.65, 23.31], [2.51, 5.52, 23.55], [5.21, 1.84, 23.66], [3.76, 3.86, 24.38], [3.76, 7.18, 24.38], [1.69, 5.6, 43.35], [0.3, 3.76, 43.0], [2.88, 5.6, 43.08], [4.09, 5.6, 42.79], [0.41, 0.09, 40.67], [4.23, 5.6, 40.38], [1.58, 3.76, 40.29], [2.75, 3.76, 39.92], [4.54, 5.65, 38.07], [3.02, 3.73, 37.59], [0.36, 5.56, 37.59], [1.49, 5.47, 37.11], [3.35, 0.13, 35.3], [1.83, 5.57, 34.82], [4.48, 3.72, 34.82], [0.3, 3.63, 34.34], [2.16, 5.65, 32.52], [0.64, 3.73, 32.04], [3.29, 5.56, 32.04], [4.42, 5.47, 31.56], [0.92, 0.02, 29.73], [4.73, 5.53, 29.3], [2.06, 3.68, 29.27], [3.21, 3.66, 28.82], [4.97, 5.53, 27.03], [3.5, 3.72, 26.57], [0.75, 5.52, 26.46], [1.83, 5.52, 25.88], [1.69, 1.92, 43.35], [0.3, 0.09, 43.0], [2.88, 1.92, 43.08], [4.09, 1.92, 42.79], [0.41, 3.77, 40.67], [4.23, 1.92, 40.38], [1.58, 0.08, 40.29], [2.75, 0.08, 39.92], [4.54, 1.97, 38.07], [3.02, 0.05, 37.59], [0.36, 1.88, 37.59], [1.49, 1.79, 37.11], [3.35, 3.81, 35.3], [1.83, 1.89, 34.82], [4.48, 0.04, 34.82], [0.3, 7.31, 34.34], [2.16, 1.97, 32.52], [0.64, 0.05, 32.04], [3.29, 1.88, 32.04], [4.42, 1.79, 31.56], [0.92, 3.69, 29.73], [4.73, 1.85, 29.27], [2.06, 0.02, 29.27], [3.21, 0.01, 28.82], [5.1, 1.85, 26.95], [3.51, 7.34, 26.57], [0.9, 1.84, 26.45], [2.03, 1.84, 25.94]], "relaxed_positions_A": [[1.72, 3.55, 7.05], [1.72, 0.13, 7.06], [0.02, 5.52, 7.6], [2.77, 1.84, 7.89], [0.16, 7.31, 8.02], [0.16, 3.72, 8.02], [2.43, 5.52, 7.86], [5.1, 1.84, 8.09], [3.79, 3.95, 8.98], [3.79, 7.08, 8.98], [1.08, 3.96, 9.57], [1.08, 7.08, 9.57], [2.51, 1.84, 10.1], [5.02, 5.52, 10.45], [2.66, 0.0, 10.54], [2.66, 3.68, 10.54], [0.25, 1.84, 10.59], [2.79, 5.52, 10.96], [4.21, 3.34, 11.61], [4.21, 0.34, 11.61], [1.57, 3.35, 12.08], [1.57, 0.33, 12.08], [0.11, 5.52, 12.69], [2.93, 1.84, 13.06], [0.0, 0.0, 13.12], [0.0, 3.68, 13.12], [2.38, 5.52, 13.18], [5.2, 1.84, 13.55], [3.75, 4.0, 14.19], [3.75, 7.04, 14.19], [1.1, 4.0, 14.64], [1.1, 7.04, 14.64], [2.54, 1.84, 15.28], [5.03, 5.52, 15.65], [2.65, 0.0, 15.71], [2.65, 3.68, 15.71], [0.28, 1.84, 15.77], [2.77, 5.52, 16.14], [4.21, 3.36, 16.77], [4.21, 0.32, 16.77], [1.56, 3.36, 17.22], [1.56, 0.32, 17.22], [0.11, 5.52, 17.86], [2.93, 1.84, 18.23], [0.0, 0.0, 18.29], [0.0, 3.68, 18.29], [2.38, 5.52, 18.35], [5.2, 1.84, 18.72], [3.74, 4.0, 19.32], [3.74, 7.04, 19.32], [1.1, 3.99, 19.83], [1.1, 7.05, 19.83], [2.53, 1.84, 20.48], [5.03, 5.52, 20.79], [2.66, 7.36, 20.88], [2.66, 3.68, 20.88], [0.3, 1.84, 20.94], [2.77, 5.52, 21.29], [4.27, 3.45, 21.8], [4.27, 0.23, 21.8], [1.61, 3.4, 22.52], [1.61, 0.28, 22.52], [0.22, 5.52, 23.16], [2.86, 1.84, 23.7], [5.22, 0.03, 23.32], [5.22, 3.65, 23.32], [2.52, 5.52, 23.55], [5.22, 1.84, 23.69], [3.76, 3.86, 24.39], [3.76, 7.18, 24.39], [1.68, 5.6, 43.34], [0.29, 3.76, 43.0], [2.87, 5.6, 43.08], [4.08, 5.6, 42.78], [0.4, 0.08, 40.66], [4.23, 5.6, 40.38], [1.57, 3.76, 40.29], [2.74, 3.76, 39.92], [4.53, 5.64, 38.07], [3.01, 3.73, 37.59], [0.36, 5.56, 37.59], [1.48, 5.47, 37.11], [3.34, 0.13, 35.29], [1.82, 5.57, 34.81], [4.47, 3.72, 34.81], [0.29, 3.63, 34.33], [2.15, 5.64, 32.52], [0.63, 3.73, 32.04], [3.28, 5.56, 32.04], [4.41, 5.47, 31.56], [0.92, 0.01, 29.74], [4.73, 5.53, 29.3], [2.06, 3.67, 29.28], [3.2, 3.66, 28.83], [4.96, 5.52, 27.04], [3.53, 3.71, 26.56], [0.76, 5.52, 26.48], [1.84, 5.52, 25.92], [1.68, 1.92, 43.34], [0.29, 0.08, 43.0], [2.87, 1.92, 43.08], [4.08, 1.92, 42.78], [0.4, 3.76, 40.66], [4.23, 1.92, 40.38], [1.57, 0.08, 40.29], [2.74, 0.08, 39.92], [4.53, 1.96, 38.07], [3.01, 0.05, 37.59], [0.36, 1.88, 37.59], [1.48, 1.79, 37.11], [3.34, 3.8, 35.29], [1.82, 1.89, 34.81], [4.47, 0.04, 34.81], [0.29, 7.31, 34.33], [2.15, 1.96, 32.52], [0.63, 0.05, 32.04], [3.28, 1.88, 32.04], [4.41, 1.79, 31.56], [0.92, 3.68, 29.74], [4.74, 1.85, 29.26], [2.06, 0.02, 29.28], [3.2, 0.02, 28.83], [5.1, 1.84, 26.97], [3.53, 7.34, 26.56], [0.91, 1.84, 26.47], [2.04, 1.84, 25.97]], "largest_force_eV_per_A": 0.074}, "run_times": ["structure search with the learned potential PET-MAD and D3 (126 atoms): 391 s on 16 vCPUs (Intel Xeon).", "r²SCAN+rVV10 potentials and edges of a bulk crystal in our DFT code, 2 runs (4 to 20 atoms): 4 to 11 s each on 16 vCPUs (AMD EPYC).", "HSE06 band edges of a bulk crystal in our DFT code, 2 runs (4 to 20 atoms): 6 to 8 s each on 16 vCPUs (AMD EPYC).", "r²SCAN+rVV10 relaxation of a slab in our DFT code, 5 runs (56 to 126 atoms): 39 to 347 s each on 16 vCPUs (AMD EPYC, Intel Xeon).", "r²SCAN+rVV10 single point of a slab in our DFT code, 5 runs (56 to 126 atoms): 29 to 150 s each on 16 vCPUs (AMD EPYC)."]}